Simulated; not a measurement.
{"formula": "Ti5AlSn2", "space_group": "I4/mcm", "property": "orbital make-up of the electronic states", "method": {"name": "r²SCAN, with Löwdin's projections of the states", "program": "our DFT code", "known_error": "In our tests on 61 crystals, our DFT code and VASP agreed within 0.05 eV on a centre and 1 point on a share nine times in ten, but another choice of orbitals often changes a share by 10 to 60% of itself, and typically moves a centre by 0.1 eV, or by 0.3 for an early metal's d and 0.7 for a metal's p."}, "notes": ["Our DFT code projects the states on free atoms' orbitals, made orthogonal by Löwdin's method, and our own script averages over energy, so counts and shares are approximate.", "A shell's centre is the mean energy of the middle 80% of its filled states, over all its element's atoms, and its marks are the means around their 10% and 90% points. Its count includes its share of the bonds, so a formally empty shell has one too.", "Energies are from the Fermi level, and states are counted down to −17 eV. A shell may have gaps between its marks, so its centre is a mean and needn't be a level. Weight in a distant band can pull a mark far out, and the centre too.", "Densities of states are of both spins, and are converged to about 5%, except beside narrow peaks and in dips. Those at the Fermi level are averaged over about 0.1 eV, so beside a steep edge they take in its tail.", "The rest of the states lies in shells that aren't named, such as most elements' outer s, or in no orbital, as between the atoms. Most metals' empty p shells aren't projected on, so their neighbours' counts and shares take in part of that weight.", "These states are calculated without spin–orbit coupling, which would split Sn 5p.", "The remaining notes are on the crystal's structure and ground state.", "r²SCAN can give a metal moments that are too large, or that the real one lacks, and can choose the wrong order."], "caution": "The crystal's structure or ground state is in some doubt; see the notes after the results.", "structure": {"cell": {"a": 10.602, "c": 5.148}, "sites": [["Ti", "4b", 0, 0.5, 0.25], ["Ti", "16k", 0.0746, 0.2182, 0], ["Al", "4a", 0, 0, 0.25], ["Sn", "8h", 0.1646, 0.6646, 0]], "relaxed_in": "r²SCAN", "starting_structure": "a guess, made by putting other elements into another crystal's structure, and relaxing or resizing it with learned potentials"}, "values": {"filled_shells": {"Ti 3d": {"electrons_per_atom": 2.9, "centre_eV": -1.31, "lower_mark_eV": -3.8, "upper_mark_eV": -0.2}, "Al 3p": {"electrons_per_atom": 2.6, "centre_eV": -2.57, "lower_mark_eV": -5.9, "upper_mark_eV": -0.9}, "Sn 5s": {"electrons_per_atom": 1.4, "centre_eV": -8.07, "lower_mark_eV": -9.2, "upper_mark_eV": -5.3}, "Sn 5p": {"electrons_per_atom": 3.2, "centre_eV": -2.85, "lower_mark_eV": -4.8, "upper_mark_eV": -1.3}}, "states_at_the_fermi_level_per_eV_per_atom": 0.87, "mean_states_per_eV_per_atom_in_ranges_from_the_fermi_level": {"−1.5 to 0 eV": 0.96, "−0.3 to 0 eV": 0.85, "0 to 0.3 eV": 0.76, "0 to 1.5 eV": 0.9}, "shares_at_the_fermi_level_percent": {"Ti 3d": 84, "Sn 5p": 4, "Al 3p": 3, "the rest": 8}, "states_at_the_fermi_level_per_eV_per_atom_of_its_element": {"Ti 3d": 1.17, "Al 3p": 0.2, "Sn 5s": 0.016, "Sn 5p": 0.15}}, "ground_state": {"method": "r²SCAN", "program": "our DFT code", "energy_above_hull_meV_per_atom": 0, "magnetic_order": "antiferromagnetic", "kind_of_order_is_decided_in_this_method": false}, "notes_on_the_results": {"notes": ["Within 1.5 eV of the Fermi level the density of states, per eV and atom and averaged over about 0.1 eV, is highest (1.25) at the upper end of that range. Within 1.5 eV of the Fermi level it is lowest (0.70) at +0.90 eV.", "The remaining notes are on the crystal's structure and ground state.", "The magnetic order is undecided, since the lowest states are too close to rank with confidence."]}, "run_times": {"this_property": ["Our DFT code, r²SCAN single point with density of states (32 atoms, 112 k-points, 637-point k-mesh for the density of states, spin-polarised): 2.1 min on 16 vCPUs (AMD EPYC)."]}}